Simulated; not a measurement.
{"material": "Immm Sr₂PdO₃(001) on F-43m BP(110)", "family": "junctions of semiconductors and insulators", "design": {"substrate": "BP", "film": "Sr2PdO3", "fit": 1}, "method": "One abrupt interface between two stoichiometric slabs in vacuum, at 0 K, with the film strained to the substrate. Indices are on the axes of each space group's standard setting. Each crystal was relaxed beforehand in r²SCAN+rVV10 in VASP. The learned potential PET-MAD ranked its faces and endings, and with D3 chose the arrangement, and but for magnetic metals and some other magnets set the film's thinning and inner displacements and each slab's far face, which DFT holds as they are. r²SCAN+rVV10 in our DFT code (PAW, 480 eV, dipole correction) relaxed up to 6 Å on each side of the interface, and the same atoms of each slab alone, for up to three pairs of endings. The values are those of the pair with the highest work of separation less the cost of its two cuts, which is the potential's less what the bare slabs gain in DFT. Band edges are those of the unstrained bulk crystals in HSE06, plus any spin–orbit shift from r²SCAN in VASP, lined up by the atoms' potentials in each slab's middle, and followed to the interface along any field there.", "check_against_measurements": {"summary": "The valence offsets were compared with published measurements on 103 pairs, whatever face was measured, and the conduction offsets on 40, many of them derived from measured gaps. They were 0.91 and 0.93 eV off (root mean square). Half of the valence offsets were within 0.38 eV, but 19 missed by over 1 eV, and the worst by 3.9 eV. Sorted afterwards, those with a face that is said to be made neutral by a partly filled plane, or with a warning of a field, did no better than predicting no change, and those with a gap of over 6 eV were about 1.2 eV off. The work and the dipole are unchecked. About a fifth of the library was added after this comparison: most of its magnets, ordered alloys and semimetals, every crystal of over 24 atoms, and those with Pr, Nd or a noble gas.", "properties": {"valence offset": {"bar": "missed, with a mean error in a change of 0.92 eV, against a bar of 0.35 and 1.76 for predicting no change", "least_change_taken_as_resolved": "0.95 eV"}, "conduction offset": {"bar": "missed, with a mean error in a change of 0.70 eV, against a bar of 0.35 and 1.42 for predicting no change", "least_change_taken_as_resolved": "0.95 eV"}}}, "known_limit": "Our DFT code often warns that a k-mesh, which is shifted off Γ, lacks the crystal's symmetry. For 107 bulk crystals with that warning, the HSE06 gaps were within 0.1 eV of VASP's. Its effect on the slabs is untested.", "warnings": ["Nothing tests how far the two crystals would react in time, or whether this interface could be grown. Other faces, endings or oxygen contents can give very different values."], "caution": "Some of these results are doubtful; see the notes after them.", "substrate": {"formula": "BP", "space_group": "F-43m", "lattice_lengths_A": [4.527, 4.527, 4.527], "face": "(110)", "cells_in_the_ending": 1, "outer_planes_before_relaxing": "BP, BP at 1.6 Å", "on_the_relaxed_bare_face": "each element's outermost atom lies at a depth of 0.0 Å for P and 0.5 Å for B", "hse06_gap_eV": 1.95, "r2scan_rvv10_gap_without_spin_orbit_coupling_eV": 1.38, "spin_orbit_coupling_included": false, "bare_ionisation_energy_eV": 6.09, "bare_electron_affinity_eV": 4.14}, "film": {"formula": "Sr2PdO3", "space_group": "Immm", "lattice_lengths_A": [3.518, 3.992, 12.779], "face": "(001)", "cells_in_the_ending": 1, "outer_planes_before_relaxing": "SrO, PdO at 2.0 Å", "on_the_relaxed_bare_face": "each element's outermost atom lies at a depth of 0.0 Å for O, 0.2 Å for Sr and 2.0 Å for Pd", "note": "The lattice lengths are the unstrained crystal's, and the bare levels the strained film's.", "hse06_gap_eV": 2.03, "r2scan_rvv10_gap_without_spin_orbit_coupling_eV": 0.57, "spin_orbit_coupling_included": true, "bare_ionisation_energy_eV": 3.94, "bare_electron_affinity_eV": 1.91}, "fit": "4 cells of Sr₂PdO₃(001) on 4 of BP(110), with [110] along [1-1-2], in 58.0 Å² and 208 atoms; the film is strained by +5.0% and −1.7% in the plane and −0.5% along its normal", "values": {"valence_offset_eV": 0.32, "conduction_offset_eV": 0.4, "work_of_separation_J_per_m2": 0.51, "shortest_distance_across_A": 3.12, "interface_dipole_eV": -1.82, "alignment": "staggered (type II), with the lower conduction edge in BP and the higher valence edge in Sr₂PdO₃"}, "standard_errors": {}, "definitions": {"valence_offset_eV": "The film's valence edge less the substrate's.", "conduction_offset_eV": "The film's conduction edge less the substrate's.", "work_of_separation_J_per_m2": "The energy to part the interface into two relaxed slabs, with the film still strained.", "shortest_distance_across_A": "The shortest distance between an atom of the substrate and one of the film.", "interface_dipole_eV": "How far joining raises the film's levels against the substrate's, from where a common vacuum level puts them."}, "search": ["the learned potential PET-MAD, with D3's dispersion, relaxed 32 placings, and has a work of separation of 0.66 J/m² for this one", "BP ends, before relaxing and in one cell of its face, in BP, BP at 1.6 Å", "Sr₂PdO₃ ends, before relaxing and in one cell of its face, in SrO, PdO at 2.0 Å"], "other_endings": [], "bonding": "shortest distance across 3.12 Å (O–P, the film's atom first); contacts within 1.17 times their covalent radii and 0.7 Å of both atoms' shortest: Sr–P 6.9 per nm² at 3.23–3.52 Å", "structure": {"cell_A": [[3.201, 4.527, 0.0], [-9.603, 4.527, 0.0], [0.0, 0.0, 60.48]], "symbols": "B P B P B P B P B P B P B P B P B P B P B P B P B P B P B P B P B P B P B P B P B P B P B P B P B P B P B P B P B P B P B P B P B P B P B P B P B P B P B P B P B P B P B P B P B P B P B P B P B P B P B P B P B P B P B P B P O Sr Pd O Sr O O Sr Pd O Sr O O Sr Pd O Sr O O Sr Pd O Sr O O Sr Pd O Sr O O Sr Pd O Sr O O Sr Pd O Sr O O Sr Pd O Sr O O Sr Pd O Sr O O Sr Pd O Sr O O Sr Pd O Sr O O Sr Pd O Sr O O Sr Pd O Sr O O Sr Pd O Sr O O Sr Pd O Sr O O Sr Pd O Sr O", "substrate_atoms": 112, "positions_from_the_learned_potential_A": [[-4.8, 6.56, 7.18], [-6.4, 5.61, 6.71], [-6.4, 4.53, 8.43], [-4.8, 7.95, 8.46], [-4.8, 6.79, 10.07], [-6.4, 5.66, 10.05], [-6.4, 4.53, 11.66], [-4.8, 7.92, 11.66], [-4.8, 6.79, 13.26], [-6.4, 5.66, 13.26], [-6.4, 4.53, 14.86], [-4.8, 7.92, 14.86], [-4.8, 6.79, 16.46], [-6.4, 5.66, 16.46], [-6.4, 4.53, 18.06], [-4.8, 7.92, 18.06], [-4.8, 6.79, 19.66], [-6.4, 5.66, 19.66], [-6.4, 4.53, 21.26], [-4.8, 7.92, 21.26], [-4.8, 6.79, 22.86], [-6.4, 5.66, 22.86], [-6.4, 4.53, 24.45], [-4.8, 7.92, 24.46], [-4.81, 6.79, 26.07], [-6.4, 5.68, 26.07], [-6.4, 4.3, 27.37], [-4.8, 7.87, 27.8], [-1.6, 6.56, 7.18], [-3.2, 5.61, 6.71], [-3.2, 4.53, 8.43], [-4.8, 3.43, 8.46], [-1.6, 6.79, 10.07], [-3.2, 5.66, 10.05], [-3.2, 4.53, 11.66], [-4.8, 3.4, 11.66], [-1.6, 6.79, 13.26], [-3.2, 5.66, 13.26], [-3.2, 4.53, 14.86], [-4.8, 3.4, 14.86], [-4.8, 2.26, 16.46], [-3.2, 5.66, 16.46], [-3.2, 4.53, 18.06], [-4.8, 3.4, 18.06], [-1.6, 6.79, 19.66], [-3.2, 5.66, 19.66], [-3.2, 4.53, 21.26], [-4.8, 3.4, 21.26], [-4.8, 2.26, 22.86], [-3.2, 5.66, 22.86], [-3.2, 4.53, 24.45], [-4.8, 3.4, 24.46], [-4.8, 2.28, 26.07], [-3.2, 5.69, 26.06], [-3.2, 4.31, 27.34], [-4.79, 3.36, 27.79], [-8.0, 6.56, 7.18], [0.0, 1.09, 6.71], [0.0, 0.0, 8.43], [1.6, 3.43, 8.46], [-8.0, 6.79, 10.07], [0.0, 1.13, 10.05], [0.0, 0.0, 11.66], [1.6, 3.4, 11.66], [1.6, 2.26, 13.26], [0.0, 1.13, 13.26], [0.0, 0.0, 14.86], [1.6, 3.4, 14.86], [1.6, 2.26, 16.46], [0.0, 1.13, 16.46], [0.0, 0.0, 18.06], [1.6, 3.4, 18.06], [1.6, 2.26, 19.66], [0.0, 1.13, 19.66], [0.0, 0.0, 21.26], [1.6, 3.4, 21.26], [1.6, 2.26, 22.86], [-0.0, 1.13, 22.86], [-6.41, 9.05, 24.45], [1.6, 3.39, 24.46], [-8.01, 6.78, 26.07], [-0.01, 1.15, 26.07], [-6.41, 8.82, 27.36], [1.59, 3.35, 27.77], [-1.6, 2.03, 7.18], [0.0, 5.61, 6.71], [0.0, 4.53, 8.43], [-1.6, 3.43, 8.46], [-1.6, 2.26, 10.07], [0.0, 5.66, 10.05], [0.0, 4.53, 11.66], [-1.6, 3.4, 11.66], [-1.6, 2.26, 13.26], [-0.0, 5.66, 13.26], [0.0, 4.53, 14.86], [-1.6, 3.4, 14.86], [-1.6, 2.26, 16.46], [-0.0, 5.66, 16.46], [0.0, 4.53, 18.06], [-1.6, 3.4, 18.06], [-1.6, 2.26, 19.66], [-0.0, 5.66, 19.66], [0.0, 4.53, 21.26], [-1.6, 3.4, 21.26], [-1.6, 2.26, 22.86], [0.0, 5.66, 22.86], [0.0, 4.53, 24.45], [-1.6, 3.39, 24.46], [-1.6, 2.27, 26.08], [-0.0, 5.69, 26.06], [-0.01, 4.3, 27.33], [-1.61, 3.37, 27.79], [-3.48, 2.54, 53.77], [-5.89, 3.65, 53.61], [-3.49, 2.54, 51.74], [-1.48, 3.08, 51.8], [-1.09, 1.39, 49.87], [-3.48, 2.54, 49.7], [-1.09, 1.4, 47.43], [-3.49, 2.52, 47.27], [-1.09, 1.41, 45.39], [0.12, 5.34, 45.4], [-3.49, 2.52, 43.52], [-1.09, 1.4, 43.36], [-3.49, 2.53, 41.07], [-5.89, 3.66, 40.91], [-3.49, 2.54, 39.03], [-1.49, 3.08, 39.04], [-1.09, 1.39, 37.16], [-3.49, 2.53, 37.0], [-1.89, 4.8, 34.72], [-3.49, 2.52, 34.53], [-1.9, 4.82, 32.68], [0.12, 5.34, 32.61], [-3.47, 2.53, 30.69], [-5.89, 3.73, 30.72], [-8.29, 4.81, 53.77], [-1.09, 1.39, 53.61], [-8.29, 4.8, 51.74], [-6.28, 5.34, 51.8], [-5.89, 3.65, 49.87], [-8.29, 4.8, 49.7], [-5.89, 3.66, 47.43], [-8.29, 4.79, 47.27], [-5.89, 3.67, 45.39], [-4.69, 7.6, 45.4], [-8.29, 4.79, 43.52], [-5.89, 3.66, 43.36], [-8.29, 4.8, 41.07], [-1.09, 1.39, 40.91], [-8.29, 4.8, 39.03], [-6.29, 5.34, 39.04], [-5.89, 3.65, 37.16], [-8.29, 4.79, 37.0], [-6.67, 7.07, 34.75], [-8.29, 4.78, 34.54], [-6.69, 7.06, 32.71], [-4.68, 7.6, 32.6], [-8.28, 4.8, 30.75], [-1.07, 1.38, 30.72], [-4.29, 5.94, 53.77], [-6.69, 7.05, 53.61], [-4.29, 5.94, 51.74], [-2.28, 6.47, 51.8], [-1.89, 4.78, 49.87], [-4.28, 5.93, 49.7], [-1.89, 4.8, 47.43], [-4.29, 5.92, 47.27], [-1.89, 4.8, 45.39], [-3.89, 4.21, 45.4], [-4.29, 5.92, 43.52], [-1.89, 4.79, 43.36], [-4.29, 5.93, 41.07], [-6.69, 7.05, 40.91], [-4.29, 5.93, 39.03], [-2.29, 6.47, 39.04], [-1.89, 4.79, 37.16], [-4.29, 5.92, 37.0], [-5.89, 3.66, 34.73], [-4.28, 5.92, 34.53], [-5.89, 3.69, 32.69], [-3.88, 4.2, 32.6], [-4.32, 5.94, 30.69], [-6.7, 7.04, 30.74], [0.52, 3.68, 53.77], [-1.89, 4.79, 53.61], [0.51, 3.67, 51.74], [2.52, 4.21, 51.8], [-6.69, 7.05, 49.87], [0.52, 3.67, 49.7], [-6.69, 7.06, 47.43], [0.51, 3.66, 47.27], [-6.69, 7.06, 45.39], [0.92, 1.94, 45.4], [0.51, 3.65, 43.52], [-6.69, 7.06, 43.36], [0.51, 3.66, 41.07], [-1.89, 4.79, 40.91], [0.51, 3.67, 39.03], [2.52, 4.21, 39.04], [-6.69, 7.05, 37.16], [0.51, 3.66, 37.0], [-1.1, 1.39, 34.74], [0.51, 3.66, 34.54], [-1.09, 1.38, 32.7], [0.92, 1.93, 32.65], [0.48, 3.62, 30.76], [-1.9, 4.82, 30.69]], "relaxed_positions_A": [[-4.8, 6.56, 7.18], [-6.4, 5.61, 6.71], [-6.4, 4.53, 8.43], [-4.8, 7.95, 8.46], [-4.8, 6.79, 10.07], [-6.4, 5.66, 10.05], [-6.4, 4.53, 11.66], [-4.8, 7.92, 11.66], [-4.8, 6.79, 13.26], [-6.4, 5.66, 13.26], [-6.4, 4.53, 14.86], [-4.8, 7.92, 14.86], [-4.8, 6.79, 16.46], [-6.4, 5.66, 16.46], [-6.4, 4.53, 18.06], [-4.8, 7.92, 18.06], [-4.8, 6.79, 19.66], [-6.4, 5.66, 19.66], [-6.4, 4.53, 21.26], [-4.8, 7.92, 21.26], [-4.8, 6.79, 22.87], [-6.4, 5.66, 22.86], [-6.4, 4.52, 24.46], [-4.8, 7.92, 24.48], [-4.8, 6.78, 26.08], [-6.4, 5.66, 26.08], [-6.39, 4.27, 27.37], [-4.79, 7.85, 27.82], [-1.6, 6.56, 7.18], [-3.2, 5.61, 6.71], [-3.2, 4.53, 8.43], [-4.8, 3.43, 8.46], [-1.6, 6.79, 10.07], [-3.2, 5.66, 10.05], [-3.2, 4.53, 11.66], [-4.8, 3.4, 11.66], [-1.6, 6.79, 13.26], [-3.2, 5.66, 13.26], [-3.2, 4.53, 14.86], [-4.8, 3.4, 14.86], [-4.8, 2.26, 16.46], [-3.2, 5.66, 16.46], [-3.2, 4.53, 18.06], [-4.8, 3.4, 18.06], [-1.6, 6.79, 19.66], [-3.2, 5.66, 19.66], [-3.2, 4.53, 21.26], [-4.8, 3.4, 21.26], [-4.8, 2.27, 22.87], [-3.2, 5.66, 22.86], [-3.2, 4.52, 24.46], [-4.8, 3.4, 24.47], [-4.8, 2.26, 26.07], [-3.2, 5.68, 26.07], [-3.2, 4.28, 27.34], [-4.79, 3.34, 27.81], [-8.0, 6.56, 7.18], [0.0, 1.09, 6.71], [0.0, 0.0, 8.43], [1.6, 3.43, 8.46], [-8.0, 6.79, 10.07], [0.0, 1.13, 10.05], [0.0, 0.0, 11.66], [1.6, 3.4, 11.66], [1.6, 2.26, 13.26], [0.0, 1.13, 13.26], [0.0, 0.0, 14.86], [1.6, 3.4, 14.86], [1.6, 2.26, 16.46], [0.0, 1.13, 16.46], [0.0, 0.0, 18.06], [1.6, 3.4, 18.06], [1.6, 2.26, 19.66], [0.0, 1.13, 19.66], [0.0, 0.0, 21.26], [1.6, 3.4, 21.26], [1.6, 2.26, 22.86], [-0.0, 1.13, 22.86], [-6.41, 9.04, 24.46], [1.6, 3.39, 24.48], [-8.01, 6.77, 26.08], [-0.0, 1.13, 26.08], [-6.4, 8.79, 27.36], [1.59, 3.33, 27.79], [-1.6, 2.03, 7.18], [0.0, 5.61, 6.71], [0.0, 4.53, 8.43], [-1.6, 3.43, 8.46], [-1.6, 2.26, 10.07], [0.0, 5.66, 10.05], [0.0, 4.53, 11.66], [-1.6, 3.4, 11.66], [-1.6, 2.26, 13.26], [0.0, 5.66, 13.26], [0.0, 4.53, 14.86], [-1.6, 3.4, 14.86], [-1.6, 2.26, 16.46], [0.0, 5.66, 16.46], [0.0, 4.53, 18.06], [-1.6, 3.4, 18.06], [-1.6, 2.26, 19.66], [0.0, 5.66, 19.66], [0.0, 4.53, 21.26], [-1.6, 3.4, 21.26], [-1.6, 2.27, 22.87], [0.0, 5.66, 22.86], [0.0, 4.52, 24.46], [-1.6, 3.39, 24.48], [-1.6, 2.25, 26.08], [-0.0, 5.68, 26.07], [-0.01, 4.27, 27.33], [-1.61, 3.34, 27.81], [-3.49, 2.55, 53.76], [-5.9, 3.66, 53.61], [-3.5, 2.55, 51.74], [-1.49, 3.08, 51.79], [-1.1, 1.39, 49.87], [-3.49, 2.54, 49.7], [-1.1, 1.4, 47.43], [-3.5, 2.53, 47.27], [-1.1, 1.41, 45.39], [0.11, 5.34, 45.39], [-3.5, 2.53, 43.51], [-1.1, 1.4, 43.35], [-3.5, 2.54, 41.07], [-5.9, 3.66, 40.91], [-3.5, 2.54, 39.03], [-1.49, 3.08, 39.03], [-1.09, 1.4, 37.15], [-3.5, 2.53, 36.99], [-1.9, 4.79, 34.72], [-3.5, 2.54, 34.54], [-1.9, 4.81, 32.67], [0.1, 5.36, 32.64], [-3.48, 2.53, 30.75], [-5.9, 3.71, 30.7], [-8.29, 4.81, 53.76], [-1.1, 1.4, 53.61], [-8.3, 4.81, 51.74], [-6.29, 5.34, 51.79], [-5.9, 3.66, 49.87], [-8.29, 4.8, 49.7], [-5.9, 3.67, 47.43], [-8.3, 4.79, 47.27], [-5.9, 3.67, 45.39], [-4.69, 7.61, 45.39], [-8.3, 4.79, 43.51], [-5.9, 3.66, 43.35], [-8.3, 4.8, 41.07], [-1.1, 1.4, 40.91], [-8.3, 4.8, 39.03], [-6.29, 5.34, 39.03], [-5.9, 3.66, 37.15], [-8.3, 4.8, 36.99], [-6.69, 7.07, 34.75], [-8.3, 4.79, 34.56], [-6.7, 7.05, 32.71], [-4.69, 7.62, 32.63], [-8.3, 4.81, 30.8], [-1.09, 1.36, 30.7], [-4.29, 5.94, 53.76], [-6.7, 7.05, 53.61], [-4.3, 5.94, 51.74], [-2.29, 6.47, 51.79], [-1.9, 4.79, 49.87], [-4.29, 5.93, 49.7], [-1.9, 4.8, 47.43], [-4.3, 5.92, 47.27], [-1.9, 4.8, 45.39], [-3.89, 4.21, 45.39], [-4.3, 5.92, 43.51], [-1.9, 4.8, 43.35], [-4.3, 5.93, 41.07], [-6.7, 7.06, 40.91], [-4.3, 5.94, 39.03], [-2.29, 6.47, 39.03], [-1.9, 4.79, 37.15], [-4.3, 5.93, 36.99], [-5.89, 3.66, 34.73], [-4.29, 5.93, 34.54], [-5.9, 3.69, 32.68], [-3.89, 4.23, 32.62], [-4.31, 5.96, 30.75], [-6.71, 7.04, 30.73], [0.51, 3.68, 53.76], [-1.9, 4.79, 53.61], [0.5, 3.68, 51.74], [2.51, 4.21, 51.79], [-6.7, 7.05, 49.87], [0.51, 3.67, 49.7], [-6.7, 7.06, 47.43], [0.5, 3.66, 47.27], [-6.7, 7.07, 45.39], [0.91, 1.95, 45.39], [0.51, 3.66, 43.51], [-6.7, 7.06, 43.35], [0.5, 3.67, 41.07], [-1.9, 4.79, 40.91], [0.5, 3.67, 39.03], [2.51, 4.21, 39.03], [-6.7, 7.05, 37.15], [0.51, 3.66, 36.99], [-1.1, 1.4, 34.74], [0.5, 3.66, 34.55], [-1.1, 1.37, 32.69], [0.9, 1.95, 32.67], [0.48, 3.63, 30.81], [-1.89, 4.81, 30.67]], "largest_force_eV_per_A": 0.011}, "notes_on_the_results": {"warnings": ["The joined cell has next to no gap in r²SCAN, so the offsets depend on how the states there are filled."]}, "run_times": ["structure search with the learned potential PET-MAD and D3 (208 atoms): 996 s on 16 vCPUs (AMD EPYC).", "r²SCAN+rVV10 potentials and edges of a bulk crystal in our DFT code, 2 runs (2 to 6 atoms): 5 to 6 s each on 16 vCPUs (AMD EPYC, Intel Xeon).", "HSE06 band edges of a bulk crystal in our DFT code, 2 runs (2 to 6 atoms): 7 to 12 s each on 16 vCPUs (AMD EPYC, Intel Xeon).", "r²SCAN+rVV10 relaxation of a slab in our DFT code, 3 runs (96 to 208 atoms): 62 to 1,141 s each on 16 vCPUs (AMD EPYC, Intel Xeon).", "r²SCAN+rVV10 single point of a slab in our DFT code, 3 runs (96 to 208 atoms): 28 to 347 s each on 16 vCPUs (AMD EPYC, Intel Xeon)."]}